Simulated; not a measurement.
{"film": "amorphous In–Ga–Zn oxide (In:Ga:Zn = 3:1:1)", "defect": "one H in an oxygen vacancy", "series": "Single H atoms in oxygen vacancies in amorphous In–Ga–Zn oxide (In:Ga:Zn = 3:1:1), from site to site", "method": "Plane-wave PAW DFT in our DFT code, at the one k-point (¼, ¼, ¼) and at the film's own fixed lattice. r²SCAN found the structures, with the middle of a smooth cutoff at 330 eV in the searches and then at 540 eV. HSE06, DD-PBE0 and HISS are single points at those structures, at 510 eV. DD-PBE0 has 1/ε∞ = 0.26 of exact exchange, by the film's calculated ε∞, and HISS is a double range-separated hybrid. An even number of electrons was relaxed without spin, and then tested for a lower magnetic state in r²SCAN, but in the hybrids only at saddles with a narrow gap. \"HSE06, relaxed\" is no single point, but has each structure converged again in HSE06. At each charge DFT relaxed starting structures about the site, and for a full shell that stayed there a learned potential proposed more. The lowest form at the site was taken, which needn't be the lowest in the cell. Where hops were searched, it then settled, step by step, into any lower minimum that it reaches with its electrons kept, either over less than 0.2 eV or, if that minimum is no hop away, by a way no higher than its lowest hop. Values are for the settled form unless they say otherwise. Only forms with the H on metal were searched, and a hydroxyl beside trapped electrons may lie lower. Further electrons count as the defect's if a metal within 4.2 Å of the H has a good share of them, so their trap may be a new bond beside it. Some starts at −1 moved metals or an O by 1 to 3 Å to make room for one, and how fast such a form arises is unknown. The learned potential followed up only the first round of those starts, and only where that gave a new or lower form. A hop moves an O or H by over 1.5 Å to another site, or changes what an H is bonded to. It keeps any trapped electrons at every minimum and saddle on its way, and in r²SCAN has a barrier back of at least 0.15 eV. Its barrier is r²SCAN's highest saddle over the start, with no zero-point energy or correction for images. Where it has several, those within 0.1 eV of that one were tested too, and some lower ones, as where its prefactor is large. Its rate adds the waiting time over any of them that lengthens the wait by a quarter or more in some method. An untested one may still be the slowest. A rate is along that one way, and counts no time in any minimum but the start. A hop's end may fall further. A single hop may be undone, so these aren't the activation energies of diffusion. Climbing-image nudged elastic bands (NEBs) ran towards the likeliest neighbouring minima. A saddle was sought at each hump, and any that converged was relaxed down both sides, until saddles, or NEBs with no hump, joined the two ends, or a few rounds had run. The lowest hops found are given, with each sort of end in turn. Rates are from harmonic transition-state theory with quantum modes and no thermal expansion, times Skodje and Truhlar's tunnelling factor for a parabolic barrier. A prefactor is one saddle's rate divided by exp(−barrier/kT), so it includes the zero-point energy, which the barrier leaves out. Every method's rate has r²SCAN's prefactor, in which any other mode within 15 cm⁻¹ of zero counts as 15. The modes are the whole cell's, at the lower cutoff. Structures and charges are r²SCAN's. In, Ga and Zn count as bonded to O within 2.65, 2.35 and 2.5 Å, and to H within 2.45, 2.2 and 2.25. A bond to O is broken or made if it passes that by 0.15 Å on both sides. Coordinates are in Å from the O, the vacant site, the H or the middle of two H.", "film's_making": "The film is modelled by 8 cubic, periodic and stoichiometric cells of 168 atoms, with no surface and no hydrogen of their own. A learned potential cooled each from a melt, at 10 K/ps from 1,900 to 700 K, at no pressure. r²SCAN relaxed the cells to zero pressure, though a cube keeps a shear stress of about 1 GPa, and aged them: it put a vacancy (neutral, and +2) or a proton at each O, or a hydride beside each metal atom, relaxed, undid that and relaxed again, and kept any form that was over 0.04 eV lower with no O–O or metal–metal bond. A wider search can still find lower ones. A sputtered or ALD film isn't made so, and its structure may differ.", "known_errors": "At 34 sites r²SCAN's search was repeated with twice the effort and another seed. Of their 50 lowest barriers, 37 stayed within 0.05 eV. The rest moved by a median of 24%, and three several-fold, mostly as the defect began in another form. At the full cutoff and with opposite finite differences, 12 hops' r²SCAN prefactors moved by 0.08 of a decade (root mean square; 20%), but the harmonic approximation itself wasn't tested. Converged again in cells eight times as large, in r²SCAN at the lower cutoff, 61 barriers moved by 0.10 eV (root mean square; 12% of their mean), and most where the defect rearranges the film widely. Nine more had saddles whose filled level lay over r²SCAN's conduction edge or within 0.3 eV of it, and at least four of those ionised. Even with their electrons kept at the defect, the nine fell by 25% on average (17% in HSE06 at those structures), and two by over 75%. At the same structures, 31 r²SCAN barriers differed in VASP by 0.05 eV (root mean square; 6%). Against the RPA at the same structures, 36 barriers of defects with H were on average 12% lower in r²SCAN, and 7 to 8% in HSE06 and DD-PBE0, while HISS's scattered by 12%. For 24 of bare vacancies, the root mean square difference was 5% in HSE06 and DD-PBE0, 10% in r²SCAN and 14% in HISS.", "lab_check": "We found no measured barrier or rate that is known to be this defect's, so these values are unchecked. Models of films' anneals and transistors' drift that were built on like calculations have missed their tests against measurements.", "cell": {"atoms": "In42 Ga14 Zn14 O98", "side_Å": 13.04, "film's_density_g/cm³": 6.27}, "site": "cell 6, site 84 (In4), an O that was chosen at random, apart from its cell's others", "charges": [{"charge": "+1", "start": {"vacant_O_site_in_the_perfect_film": {"its_metals_(and_how_many_O_each_has)": "In at 2.10 Å (5 O), In at 2.18 Å (6 O), In at 2.23 Å (5 O), In at 2.40 Å (6 O)", "Bader_charge_e": -1.29, "electron's_potential_energy_over_the_mean_at_O_eV": -0.18}, "hydrogen_is": "H on metal", "hydrogen": [{"nearest_O_Å": 2.717, "its_metals": "In at 1.91 Å (4 O), In at 2.04 Å (5 O)", "Bader_charge_e": -0.48}]}, "search": "36 relaxations at neighbouring places, 22 NEBs and 30 saddles", "ionising": "It can give electrons to the conduction band, as it becomes a hydroxyl. In r²SCAN the lowest such way found has its top 2.25 eV over the start. That is only an upper bound, and has no rate, since the band lies well over its true edge at this k-point.", "hops": [{"hop": "from H on metal to a hydroxyl", "saddles_on_the_way": 1, "H_moves_Å": [2.13], "film's_change": {"furthest_move": "In by 0.98 Å", "move_over_0.5_Å": "1 In and 1 O", "bonds_broken": "2 In–O", "bonds_made": "1 In–O"}, "saddle": {"its_unstable_mode_moves_most": "H", "hydrogen": [{"nearest_O_Å": 1.518, "its_metals": "In at 1.98 Å (3 O), In at 2.19 Å (5 O)", "Bader_charge_e": -0.13}], "atoms_within_3.5_Å_of_the_moving_H_xyz": "H 0.00 0.00 0.00; O -0.98 0.19 1.15; In 1.14 -1.61 -0.04; In -0.71 1.03 -1.80; O -0.82 -2.46 0.24; In -2.60 -1.02 0.45; O -0.60 2.78 -0.46; In -0.88 2.27 1.68; O -2.59 0.10 -1.45; O 0.85 -0.74 2.92; O 1.27 2.33 1.88; Ga -0.98 -0.61 3.04; O 3.13 1.02 -0.41; O 2.83 -1.56 1.15", "imaginary_wavenumber_cm⁻¹": 1233}, "end": {"hydrogen_is": "a hydroxyl", "hydrogen": [{"nearest_O_Å": 0.968, "next_O_Å": 2.28, "between_those_O_Å": 2.66, "nearest_O's_metals": "In at 2.16 Å (6 O), Ga at 2.21 Å (5 O), In at 2.21 Å (6 O)", "Bader_charge_e": 0.54}], "trapped_electrons": {"of_the_highest_filled_level": "In with 3 O has 22% (and gains 0.82 e), In with 5 O has 9% (and gains 0.24 e)", "closest_of_those_metals": "In–In at 3.54 Å, against 3.69 in the perfect film"}}, "end_over_the_start_eV": {"r²SCAN": 0.01, "HSE06": -0.02, "DD-PBE0": 0.0, "HISS": 0.21, "HSE06, relaxed": -0.03}, "barrier_eV": {"r²SCAN": 1.16, "HSE06": 1.26, "DD-PBE0": 1.29, "HISS": 1.56, "HSE06, relaxed": 1.25}, "barrier's_range_across_methods": {"eV": 0.4, "percent_of_their_mean": 31}, "zero-point_change_eV": -0.08, "rates": {"100 °C": {"prefactor_THz": 470.0, "log10_of_the_rate_per_second": {"r²SCAN": -1.0, "HSE06": -2.3, "DD-PBE0": -2.7, "HISS": -6.4, "HSE06, relaxed": -2.2}, "range_in_decades": 5.4, "H's_rate_over_D's": 3.2}, "250 °C": {"prefactor_THz": 170.0, "log10_of_the_rate_per_second": {"r²SCAN": 3.1, "HSE06": 2.1, "DD-PBE0": 1.8, "HISS": -0.8, "HSE06, relaxed": 2.2}, "range_in_decades": 3.8, "H's_rate_over_D's": 2.0}, "400 °C": {"prefactor_THz": 120.0, "log10_of_the_rate_per_second": {"r²SCAN": 5.4, "HSE06": 4.7, "DD-PBE0": 4.4, "HISS": 2.4, "HSE06, relaxed": 4.7}, "range_in_decades": 3.0, "H's_rate_over_D's": 1.7}}}, {"hop": "from H on metal to a hydroxyl", "saddles_on_the_way": 1, "H_moves_Å": [2.84], "film's_change": {"furthest_move": "Ga by 0.41 Å", "bonds_made": "1 Ga–O"}, "saddle": {"its_unstable_mode_moves_most": "H", "hydrogen": [{"nearest_O_Å": 1.534, "its_metals": "In at 1.88 Å (4 O), In at 2.33 Å (5 O)", "Bader_charge_e": -0.07}], "atoms_within_3.5_Å_of_the_moving_H_xyz": "H 0.00 0.00 0.00; O 0.71 -0.97 -0.95; In -0.79 0.52 1.62; In -0.81 -0.18 -2.18; O 1.33 0.47 2.41; Zn 2.68 -0.54 -1.20; O 0.78 1.50 -2.62; O -2.62 -0.70 1.55; Ga 1.12 -2.88 -0.55; O -2.73 -0.99 -1.54; O 1.87 -2.51 1.21; O 1.58 2.93 0.71; In 1.16 2.99 -1.21; O -1.91 1.66 -2.41", "imaginary_wavenumber_cm⁻¹": 987}, "end": {"hydrogen_is": "a hydroxyl", "hydrogen": [{"nearest_O_Å": 0.976, "next_O_Å": 2.33, "between_those_O_Å": 3.27, "nearest_O's_metals": "Ga at 2.16 Å (6 O), Zn at 2.17 Å (4 O), In at 2.21 Å (5 O)", "Bader_charge_e": 0.58}], "trapped_electrons": {"of_the_highest_filled_level": "In with 4 O has 21% (and gains 0.73 e), In with 5 O has 12% (and gains 0.34 e)", "closest_of_those_metals": "In–In at 3.16 Å, against 3.69 in the perfect film"}}, "end_over_the_start_eV": {"r²SCAN": -0.23, "HSE06": -0.3, "DD-PBE0": -0.29, "HISS": -0.12, "HSE06, relaxed": -0.3}, "barrier_eV": {"r²SCAN": 1.18, "HSE06": 1.25, "DD-PBE0": 1.27, "HISS": 1.49, "HSE06, relaxed": 1.23}, "barrier's_range_across_methods": {"eV": 0.31, "percent_of_their_mean": 24}, "zero-point_change_eV": -0.06, "rates": {"100 °C": {"prefactor_THz": 180.0, "log10_of_the_rate_per_second": {"r²SCAN": -1.6, "HSE06": -2.6, "DD-PBE0": -3.0, "HISS": -5.9, "HSE06, relaxed": -2.3}, "range_in_decades": 4.2, "H's_rate_over_D's": 2.3}, "250 °C": {"prefactor_THz": 95.0, "log10_of_the_rate_per_second": {"r²SCAN": 2.6, "HSE06": 1.9, "DD-PBE0": 1.7, "HISS": -0.4, "HSE06, relaxed": 2.1}, "range_in_decades": 3.0, "H's_rate_over_D's": 1.8}, "400 °C": {"prefactor_THz": 74.0, "log10_of_the_rate_per_second": {"r²SCAN": 5.1, "HSE06": 4.5, "DD-PBE0": 4.3, "HISS": 2.7, "HSE06, relaxed": 4.7}, "range_in_decades": 2.3, "H's_rate_over_D's": 1.6}}}, {"hop": "from H on metal to a hydroxyl", "saddles_on_the_way": 2, "H_moves_Å": [2.85], "film's_change": {"furthest_move": "O by 0.58 Å", "move_over_0.5_Å": "1 O"}, "saddle": {"its_unstable_mode_moves_most": "H", "hydrogen": [{"nearest_O_Å": 1.457, "its_metals": "In at 2.00 Å (4 O), In at 2.21 Å (4 O)", "Bader_charge_e": -0.06}], "atoms_within_3.5_Å_of_the_moving_H_xyz": "H 0.00 0.00 0.00; O 0.32 -0.57 1.30; In 0.19 1.31 -1.51; In -1.74 -0.84 1.07; O 1.45 2.21 -0.11; In 2.42 0.69 0.98; O -0.25 -2.28 -1.47; O 2.74 -1.09 -0.25; Zn 1.70 -1.80 -1.77; O -0.17 0.12 -3.30; In 2.01 -2.23 1.43; O -3.18 0.75 0.89", "imaginary_wavenumber_cm⁻¹": 1312}, "end": {"hydrogen_is": "a hydroxyl", "hydrogen": [{"nearest_O_Å": 0.987, "next_O_Å": 1.86, "between_those_O_Å": 2.85, "nearest_O's_metals": "In at 2.32 Å (4 O), In at 2.35 Å (6 O), In at 2.48 Å (6 O)", "Bader_charge_e": 0.59}], "trapped_electrons": {"of_the_highest_filled_level": "In with 4 O has 25% (and gains 0.73 e), In with 5 O has 12% (and gains 0.34 e)", "closest_of_those_metals": "In–In at 3.06 Å, against 3.69 in the perfect film"}}, "end_over_the_start_eV": {"r²SCAN": -0.5, "HSE06": -0.63, "DD-PBE0": -0.62, "HISS": -0.52, "HSE06, relaxed": -0.62}, "barrier_eV": {"r²SCAN": 1.35, "HSE06": 1.46, "DD-PBE0": 1.5, "HISS": 1.81, "HSE06, relaxed": 1.46}, "barrier's_range_across_methods": {"eV": 0.46, "percent_of_their_mean": 31}, "zero-point_change_eV": -0.09, "rates": {"100 °C": {"prefactor_THz": 850.0, "log10_of_the_rate_per_second": {"r²SCAN": -3.3, "HSE06": -4.8, "DD-PBE0": -5.3, "HISS": -9.5, "HSE06, relaxed": -4.8}, "range_in_decades": 6.3, "H's_rate_over_D's": 4.1}, "250 °C": {"prefactor_THz": 240.0, "log10_of_the_rate_per_second": {"r²SCAN": 1.4, "HSE06": 0.3, "DD-PBE0": 0.0, "HISS": -3.1, "HSE06, relaxed": 0.3}, "range_in_decades": 4.5, "H's_rate_over_D's": 2.2}, "400 °C": {"prefactor_THz": 160.0, "log10_of_the_rate_per_second": {"r²SCAN": 4.1, "HSE06": 3.2, "DD-PBE0": 3.0, "HISS": 0.6, "HSE06, relaxed": 3.3}, "range_in_decades": 3.5, "H's_rate_over_D's": 1.8}}}]}], "note_on_the_runs": "A run of rough relaxations has up to four, with the time of all and the steps of the longest.", "run_times": ["rough r²SCAN relaxations of a search, in our DFT code, 9 runs (168 atoms): 348 to 601 s each on 8 vCPUs (AMD EPYC).", "rough r²SCAN bands, with their saddles and descents, in our DFT code, 22 runs (168 atoms): 129 to 2,340 s each on 8 vCPUs (AMD EPYC, Intel Xeon).", "r²SCAN saddle search and single point, in our DFT code, 4 runs (168 atoms): 308 to 361 s each on 8 vCPUs (AMD EPYC).", "single points in HSE06, DD-PBE0, HISS, with the search for lower states, in our DFT code, 6 runs (168 atoms): 39 to 108 s each on one H200.", "HSE06 saddle search and single point, in our DFT code, 3 runs (168 atoms): 31 to 41 s each on one H200.", "r²SCAN relaxation and single point, in our DFT code, 3 runs (168 atoms): 264 to 470 s each on 8 vCPUs (AMD EPYC).", "HSE06 relaxation and single point, in our DFT code, 3 runs (168 atoms): 21 to 27 s each on one H200.", "the whole cell's rough r²SCAN force constants, by finite differences, in our DFT code, 4 runs (168 atoms): 196 to 222 s each on one H200."]}